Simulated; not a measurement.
{"property": "wetting of a surface by a metal: the energies of its first pseudomorphic layers", "metal": "Re", "substrate": "Al(110)", "series": ["Whole layers on Al(110), by the metal", "Whole layers of Re, by the substrate"], "slab": "The slab was cut from the bulk crystal, and its lowest 3 atoms are held. Its cell has 11 atoms.", "method": "Plane-wave PAW DFT, with a dipole correction, a 17×12 k-mesh shifted off Γ and 0.15 eV of Gaussian smearing, from which the energies are extrapolated to none. r²SCAN+rVV10 (cutoff 450 eV) chose the structures. PBEsol (420 eV), rev-vdW-DF2 (420 eV) and RPBE (420 eV) relaxed those again wherever they give a value, with no wider search. Each of these has its own lattice constant. In the DFT code each final energy had a search for lower electronic states with collinear spins, which doesn't try every magnetic order. There is no spin–orbit, zero-point or thermal term, and no vibrations were calculated. The free atom is in each method's lowest state, which needn't be the real atom's.", "search": "Each layer has one atom in the face's smallest cell. It was relaxed from each deep hollow of the best stack so far. The stacks of two and three were also built whole on the clean slab, with each layer in either of its two deepest places, and relaxed. Each method then relaxed the best again from a shifted start with no symmetry, while the other places may be saddles. The buried layer began as the first, with its atom and the substrate's top one swapped. The face's smallest cell allows nothing with a longer period, such as a slightly denser or looser layer, a dislocation, a ripple, or an alloy or antiferromagnetic order within a layer, any of which could lie lower. The clean face is unreconstructed too, which favours wetting where the real one reconstructs.", "definitions": "A layer's energy is the best stack's with it less the best without it, for each atom, over the unstrained bulk metal. If the first is negative, a whole layer is lower than large islands on this bare surface, so the metal wets it in equilibrium. If it's positive, this pseudomorphic layer alone doesn't wet.", "known_errors": "This method missed our own mark against measurements. In r²SCAN+rVV10 the first layer's sign gave the observed growth in 29 of 35 pairs, and wrongly said 'wets' in 1 and 'does not wet' in 5, while guessing that metals alone are wetted gets 29. Most of the latter misses are cobalt's. Real growth needn't be in equilibrium, and no nitride or carbide was among those pairs. On twelve of their own faces, metals' layers, which should be zero, were within 0.04 eV of it (about 1% of their cohesive energies). The smallest cell can hold a layer that isn't stable. ", "layers'_energies_over_the_bulk_metal_eV": {"layer 1": {"r²SCAN+rVV10": 1.36, "PBEsol": 1.36, "rev-vdW-DF2": 1.29, "RPBE": 1.14}, "layer 2": {"r²SCAN+rVV10": 0.29, "PBEsol": 0.34, "rev-vdW-DF2": 0.39, "RPBE": 0.3}, "layer 3": {"r²SCAN+rVV10": -0.17, "PBEsol": -0.19, "rev-vdW-DF2": -0.18, "RPBE": -0.19}}, "agreement_on_the_sign": {"layer 1": "all 4 methods agree", "layer 2": "all 4 methods agree", "layer 3": "all 4 methods agree"}, "first_layer's_change_of_the_surface_energy_J_per_m2": {"r²SCAN+rVV10": 1.94, "PBEsol": 1.91, "rev-vdW-DF2": 1.79, "RPBE": 1.57}, "first_layer's_binding_against_free_atoms_eV": {"r²SCAN+rVV10": 6.6, "PBEsol": 7.43, "rev-vdW-DF2": 6.79, "RPBE": 5.9}, "first_layer_buried_under_the_substrate's_top_layer_over_lying_on_it_eV": {"r²SCAN+rVV10": -1.48, "PBEsol": -1.35, "rev-vdW-DF2": -1.25, "RPBE": -1.18}, "free_atom's_unpaired_electrons": {"r²SCAN+rVV10": 5.0, "PBEsol": 5.0, "rev-vdW-DF2": 5.0, "RPBE": 5.0}, "bulk_metal_cohesive_energy_eV": {"r²SCAN+rVV10": 7.96, "PBEsol": 8.79, "rev-vdW-DF2": 8.08, "RPBE": 7.04}, "in_r²SCAN+rVV10": {"surface_cell_ang": [[2.821, 0.0], [0.0, 3.99]], "bulk_metal": "hcp, with a = 2.752 Å and c = 4.453 Å", "principal_strains_of_the_layers_percent": {"against fcc (110) at the same volume per atom": [2.8, 2.8]}, "clean_slab": {"work_function_eV": 4.1}, "with 1 layer": {"neighbours_beneath_from_the_first_layer_up": ["1 Al at 2.45 Å and 4 Al at 2.57 Å, and straight above Al at a depth of 2.45 Å"], "Hirshfeld_moments_from_the_first_layer_up_muB": [0.0], "top_layer's_d_band_centre_within_-10_to_8_eV_of_the_Fermi_level_eV": -0.56, "work_function_eV": 5.12, "atoms_ang": ["Al 0.000 0.000 2.000", "Al 1.410 1.995 3.410", "Al 0.000 0.000 4.821", "Al 1.410 1.995 6.208", "Al 0.000 0.000 7.632", "Al 1.410 1.995 9.060", "Al 0.000 0.000 10.478", "Al 1.410 1.995 11.865", "Al 0.000 0.000 13.274", "Al 1.410 1.995 14.681", "Al 0.000 0.000 16.343", "Re 1.410 1.995 17.132"]}, "with 2 layers": {"neighbours_beneath_from_the_first_layer_up": ["1 Al at 2.72 Å, 2 Al at 2.79 Å and 2 Al at 2.82 Å, and straight above Al at a depth of 2.71 Å", "1 Al at 2.45 Å, 2 Re at 2.57 Å and 2 Re at 2.77 Å"], "Hirshfeld_moments_from_the_first_layer_up_muB": [0.0, 0.0], "top_layer's_d_band_centre_within_-10_to_8_eV_of_the_Fermi_level_eV": -0.6, "work_function_eV": 4.99, "atoms_ang": ["Al 0.000 0.000 2.000", "Al 1.410 1.995 3.410", "Al 0.000 0.000 4.821", "Al 1.415 1.995 6.221", "Al 0.008 0.000 7.642", "Al 1.421 1.995 9.062", "Al 0.009 0.001 10.472", "Al 1.419 1.996 11.885", "Al 0.001 0.001 13.289", "Al 1.416 1.996 14.724", "Al -0.017 0.002 16.056", "Re 1.363 1.996 17.439", "Re 2.581 3.991 18.499"]}, "with 3 layers": {"neighbours_beneath_from_the_first_layer_up": ["1 Al at 2.67 Å and 4 Al at 2.71 Å, and straight above Al at a depth of 2.67 Å", "1 Al at 2.65 Å, 2 Re at 2.85 Å and 2 Re at 2.86 Å, and straight above Al at a depth of 2.65 Å", "1 Re at 2.44 Å, 2 Re at 2.62 Å and 2 Re at 2.63 Å, and straight above Re at a depth of 2.44 Å"], "top_layer's_other_places_over_this_one_eV": {"4 Re at 2.56 Å and 2 Re at 2.76 Å": 0.7}, "Hirshfeld_moments_from_the_first_layer_up_muB": [0.0, 0.0, 0.0], "top_layer's_d_band_centre_within_-10_to_8_eV_of_the_Fermi_level_eV": -0.83, "work_function_eV": 4.5, "atoms_ang": ["Al 0.000 0.000 2.000", "Al 1.410 1.995 3.410", "Al 0.000 0.000 4.821", "Al 1.410 1.995 6.216", "Al 0.000 0.000 7.637", "Al 1.410 1.995 9.062", "Al -0.001 0.001 10.479", "Al 1.410 1.996 11.878", "Al -0.001 0.001 13.302", "Al 1.409 1.996 14.696", "Al 0.000 0.002 16.190", "Re 1.409 1.996 17.363", "Re 2.825 3.991 18.838", "Re 4.227 5.986 19.799"]}, "with the buried layer": {"top_atoms_ang": ["Al 0.000 0.000 13.233", "Al 1.410 1.995 14.607", "Re 0.000 0.000 15.861", "Al 1.410 1.995 17.128"]}}, "run_times": ["r²SCAN+rVV10 relaxation of a bulk metal in the DFT code, 2 runs (1 to 2 atoms): 7 to 15 s each on 8 vCPUs (AMD EPYC).", "r²SCAN+rVV10 relaxation of a clean slab (11 atoms): 31 s on 16 vCPUs (AMD EPYC).", "r²SCAN+rVV10 relaxation of whole layers, with the search for lower states, in the DFT code, 19 runs (12 to 14 atoms): 107 to 404 s each on 8 vCPUs (AMD EPYC, AMD EPYC 9755, Intel Xeon).", "r²SCAN+rVV10 relaxation of whole layers from a shifted start, with no symmetry, in the DFT code, 5 runs (12 to 14 atoms): 32 to 121 s each on 8 vCPUs (AMD EPYC, Intel Xeon).", "PBEsol relaxation of a bulk metal in the DFT code, 2 runs (1 to 2 atoms): 5 to 9 s each on 8 vCPUs (AMD EPYC).", "PBEsol relaxation of a clean slab (11 atoms): 8 s on 16 vCPUs (AMD EPYC).", "PBEsol relaxation of whole layers, with the search for lower states, in the DFT code, 4 runs (12 to 14 atoms): 44 to 105 s each on 8 vCPUs (AMD EPYC).", "PBEsol relaxation of whole layers from a shifted start, with no symmetry, in the DFT code, 4 runs (12 to 14 atoms): 27 to 51 s each on 8 vCPUs (AMD EPYC).", "rev-vdW-DF2 relaxation of a bulk metal in the DFT code, 2 runs (1 to 2 atoms): 6 to 11 s each on 8 vCPUs (AMD EPYC).", "rev-vdW-DF2 relaxation of a clean slab (11 atoms): 10 s on 16 vCPUs (AMD EPYC).", "rev-vdW-DF2 relaxation of whole layers, with the search for lower states, in the DFT code, 4 runs (12 to 14 atoms): 66 to 121 s each on 8 vCPUs (AMD EPYC).", "rev-vdW-DF2 relaxation of whole layers from a shifted start, with no symmetry, in the DFT code, 4 runs (12 to 14 atoms): 36 to 111 s each on 8 vCPUs (AMD EPYC, Intel Xeon).", "RPBE relaxation of a bulk metal in the DFT code, 2 runs (1 to 2 atoms): 6 to 8 s each on 8 vCPUs (AMD EPYC).", "RPBE relaxation of a clean slab (11 atoms): 8 s on 16 vCPUs (AMD EPYC).", "RPBE relaxation of whole layers, with the search for lower states, in the DFT code, 4 runs (12 to 14 atoms): 47 to 133 s each on 8 vCPUs (AMD EPYC).", "RPBE relaxation of whole layers from a shifted start, with no symmetry, in the DFT code, 4 runs (12 to 14 atoms): 32 to 79 s each on 8 vCPUs (AMD EPYC).", "r²SCAN+rVV10 single point of a clean slab, with the search for lower states, in the DFT code (11 atoms): 29 s on 16 vCPUs (AMD EPYC).", "r²SCAN+rVV10 states of a free atom in the DFT code (1 atoms): 34 s on 8 vCPUs (AMD EPYC).", "PBEsol single point of a clean slab, with the search for lower states, in the DFT code (11 atoms): 23 s on 16 vCPUs (AMD EPYC).", "PBEsol states of a free atom in the DFT code (1 atoms): 11 s on 8 vCPUs (AMD EPYC).", "rev-vdW-DF2 single point of a clean slab, with the search for lower states, in the DFT code (11 atoms): 26 s on 16 vCPUs (AMD EPYC).", "rev-vdW-DF2 states of a free atom in the DFT code (1 atoms): 17 s on 8 vCPUs (AMD EPYC).", "RPBE single point of a clean slab, with the search for lower states, in the DFT code (11 atoms): 24 s on 16 vCPUs (AMD EPYC).", "RPBE states of a free atom in the DFT code (1 atoms): 10 s on 8 vCPUs (AMD EPYC)."]}